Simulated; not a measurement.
{"reaction": "ZrCl4 + SiCl3 → ZrCl3 + SiCl4", "what": "Abstraction in the gas: SiCl3 takes Cl from Zr.", "about": "One reaction of two uncharged molecules in the gas. The first is a precursor for atomic layer or chemical vapour deposition, a fragment of one or the product of its earlier exchanges, and the other a co-reactant, etchant, by-product or radical that it may meet. Such reactions run where doses overlap, and are only analogues of those on a surface. The reaction was listed by rule, so the same pair may react faster in another way, and its molecules may never have been made. Each is taken as a monomer, though some, such as BH3 and many of Al's, dimerise. Formulas show which atoms are joined, and no multiple bonds.", "method": {"program": "PySCF 2.15.1, in Gaussian basis sets with density fitting. Elements beyond Kr have scalar-relativistic core potentials, and lighter ones no relativity.", "search": "The learned potential OrbMol-v2 searched each molecule's shapes, conformers and spins. It sought the path from random guesses with the bonds half made, and by drawing the free molecules together, and followed each saddle down on both sides. Isomers of one complex are taken to interconvert freely.", "structures": "The lowest few forms of each molecule and the lowest path's saddles were relaxed in ωB97X-D3(BJ), in def2-TZVP with def2-SVP on C and H. So were that path's intermediates, and the reactants' complex and the deepest one where the potential binds them by over 34 kJ/mol, in one whole spin. That functional also gave the harmonic vibrations (by finite differences), the dipoles, the Mayer bond orders and the Hirshfeld charges, whose free atoms are spherical, spin-restricted Hartree–Fock ones.", "energies": "Single points on those structures in def2-TZVPD, with no counterpoise correction. ωB97M-V is the main method, and each molecule has the spin that is lowest in it. Open shells are unrestricted, and so is a singlet saddle, pair's complex or molecule with a partly filled d shell, where ωB97X-D3(BJ) finds that lower. Those states were tested for stability only in that functional, from which the others start. The d⁰ molecules of Cr, Ru and Os were tested too, unless a doubt says otherwise, but are taken as open shells only where all four functionals prefer that by 8 kJ/mol or more, since exact exchange favours it. Other singlet molecules are restricted and untested. r²SCAN has no exact exchange, and usually puts barriers too low. Spin–orbit coupling is left out, but for the levels of free O, OH and halogen atoms, which are from separate first-order PBE0 runs in our DFT code.", "CCSD(T)": "On restricted Hartree–Fock orbitals with a frozen core, in def2-TZVPP, plus MP2's change on going to def2-QZVPP. It isn't extrapolated to a complete basis. Transition metals' outer s and p shells, and the d shells of Ga to Br and In to I, are correlated in these valence bases with no counterpoise correction, which overbinds their saddles and complexes (by up to 26 kJ/mol, or 39%, in a few tests in MP2).", "thermal_terms": "Ideal gases at 1 bar, of rigid rotors with unscaled harmonic vibrations, each in one conformer. The entropy of modes under about 100 cm⁻¹ is damped by Grimme's formula. All the methods share these terms.", "rates": "Transition-state theory from the free reactants over each saddle, with Eckart's tunnelling. That is in series with their meeting, as hard spheres 5 Å across, and with the products' parting, by detailed balance with such a meeting (or for a single product, with its falling apart at kT/h). They're forward rates, in the limit of high pressure, with any complex in a steady state. An error of 10 kJ/mol changes one eightfold at 300 °C. The shared entropies' error can be tenfold too, and isn't in the spread."}, "known_errors": ["Against measurements on small molecules, ωB97M-V missed three of our five marks. Its reaction enthalpies are off by 7 kJ/mol on average (8%) in 27 cases with no transition metal, which passed, and by 20 (24%) in 14 with one, which missed. Its 16 rates of abstraction are off threefold on average, which passed. Its 12 other rates are off twentyfold, and their changes between like cases by 106%, which missed. The worst are its only two of transition metals: Ti(NMe2)4 with NH3 is ten million times too slow, for no known reason, and Fe(CO)4 with H2, which changes spin, 20,000 times too fast. Its 20 activation energies are off by 7 kJ/mol (42%), which missed. In that order CCSD(T), which lacks that Ti case, is off by 6%, 16%, elevenfold, eightfold and 21%. Four more cases have no calculated rate. Nearly all the rates are of silanes and germanes, and none is of Mo, W, Ru, Rh or Ir, nor of an exchange between centres, a silylation, an addition to an oxo or a transfer of O.", "In 47 random cases with a rate, most of them small, a separate search from other random starts gave one over ten times higher in 1 (2%), by 300,000 times, and over ten times lower in 2.", "DFT refines only the potential's lowest saddle for a stage, unless that fails. "], "molecules": {"ZrCl4": {"spin": "singlet", "reacting_bonds": ["Zr–Cl 2.31 Å, order 1.12"], "charges_e": ["Zr +0.63"], "dipole_D": 0.01, "symmetry_number": 12}, "SiCl3": {"spin": "doublet", "dipole_D": 0.59, "symmetry_number": 3}, "ZrCl3": {"spin": "doublet", "charges_e": ["Zr +0.58"], "dipole_D": 0.01, "symmetry_number": 6}, "SiCl4": {"spin": "singlet", "reacting_bonds": ["Si–Cl 2.02 Å, order 1.25"], "charges_e": ["Si +0.34"], "dipole_D": 0.01, "symmetry_number": 12}}, "reaction_enthalpy_at_298_K_kJ_mol": {"ωB97M-V": 6.6, "PW6B95-D3(BJ)": 25.9, "PBE0-D3(BJ)": 27.0, "r²SCAN-D4": 38.3, "CCSD(T)": 19.0, "range": "31.7 kJ/mol, 136% of their mean size", "signs": "agree"}, "of_which_zero_point_kJ_mol": 1.6, "reaction_entropy_at_298_K_J_mol_K": -9.4, "ωB97M-V_reaction_free_energy_at_1_bar_kJ_mol": {"100 °C": 10.1, "200 °C": 11.2, "300 °C": 12.2, "400 °C": 13.3}, "paths": [{"whole_spin": "doublet", "tries": 240, "path": "The lowest found. A lower one may exist.", "stages": [{"saddle_between": "the reactants' complex and the products' complex, by descents in DFT", "imaginary_mode_cm-1": "58i", "enthalpy_over_the_free_reactants_at_298_K_kJ_mol": {"ωB97M-V": 20.3, "PW6B95-D3(BJ)": 11.3, "PBE0-D3(BJ)": 12.8, "r²SCAN-D4": 19.0, "CCSD(T)": 24.5, "range": "13.2 kJ/mol, 75% of their mean size", "signs": "agree"}, "of_which_zero_point_kJ_mol": 2.8, "entropy_at_298_K_J_mol_K": -169.9, "parting": ["Zr–Cl 2.49 Å, order 0.67"], "forming": ["Si–Cl 2.47 Å, order 0.52"], "other_bonds_between_the_two": ["Zr–Cl 2.91 Å, order 0.25", "Zr–Si 2.84 Å, order 0.39"], "charge_on_the_first_reactants_atoms_e": -0.13, "spin_on_them": 0.47, "structure_Å": "Zr 0.00 0.00 0.00; Cl -0.19 1.20 1.99; Cl -2.12 0.34 -0.88; Cl 0.14 -2.26 0.52; Cl 1.10 0.19 -2.22; Cl 2.82 0.03 0.70; Si 2.29 1.58 -0.57; Cl 2.11 3.37 0.38; Cl 3.80 1.86 -1.88"}], "lowest_complexes_found": [{"what": "the reactants' complex", "enthalpy_over_the_free_reactants_at_298_K_kJ_mol": {"ωB97M-V": -18.3, "PW6B95-D3(BJ)": -26.9, "PBE0-D3(BJ)": -25.6, "r²SCAN-D4": -20.3, "range": "8.6 kJ/mol, 38% of their mean size", "signs": "agree"}, "entropy_at_298_K_J_mol_K": -161.7, "parting": ["Zr–Cl 2.33 Å, order 1.09"], "forming": ["Si–Cl 3.32 Å, order 0.04"], "other_bonds_between_the_two": ["Zr–Si 3.08 Å, order 0.26"], "charge_on_the_first_reactants_atoms_e": -0.07, "spin_on_them": 0.3}]}], "rates": {"°C": [100, 200, 300, 400], "log10_rate_constant_cm3_per_molecule_and_s": {"ωB97M-V": [-18.2, -17.5, -17.0, -16.7], "PW6B95-D3(BJ)": [-17.0, -16.5, -16.2, -16.0], "PBE0-D3(BJ)": [-17.2, -16.7, -16.3, -16.1], "r²SCAN-D4": [-18.0, -17.4, -16.9, -16.6], "CCSD(T)": [-18.8, -18.0, -17.4, -17.0], "range": [1.8, 1.5, 1.2, 1.0]}, "ωB97M-V_log10_chance_per_collision": [-8.6, -7.9, -7.5, -7.2], "ωB97M-V_limited_at_300_°C_by": "a saddle", "ωB97M-V_tunnelling_factor_at_the_highest_saddle": [1.0, 1.0, 1.0, 1.0]}, "run_times": ["search over shapes, conformers and spins, with the learned potential OrbMol-v2, 4 runs (4 to 5 atoms): 10 to 13 s each on 4 vCPUs (AMD EPYC, Intel Xeon).", "ωB97X-D3(BJ) relaxations and vibrations, and single points in four functionals, in PySCF, 2 runs (5 atoms): 105 to 164 s each on 8 vCPUs (AMD EPYC).", "ωB97X-D3(BJ) relaxations and vibrations, and single points in four functionals, in PySCF (4 atoms): 217 s on 4 vCPUs (AMD EPYC).", "ωB97X-D3(BJ) relaxations and vibrations, and single points in four functionals, in PySCF (4 atoms): 292 s on 16 vCPUs (Intel Xeon).", "search for a reaction's path, with the learned potential OrbMol-v2, 2 runs (9 atoms): 165 to 268 s each on 16 vCPUs (AMD EPYC).", "ωB97X-D3(BJ) saddle search and vibrations, and single points in four functionals, in PySCF (9 atoms): 4,734 s on 16 vCPUs (AMD EPYC).", "ωB97X-D3(BJ) relaxation of a complex, its vibrations, and single points in four functionals, in PySCF (9 atoms): 1,856 s on 16 vCPUs (AMD EPYC).", "CCSD(T) in a triple-zeta basis, and MP2 in that and a quadruple-zeta one, in PySCF (9 atoms): 18,152 s on 32 vCPUs (AMD EPYC).", "CCSD(T) in a triple-zeta basis, and MP2 in that and a quadruple-zeta one, in PySCF, 4 runs (4 to 5 atoms): 164 to 976 s each on 8 vCPUs (AMD EPYC)."]}